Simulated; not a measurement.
{"reaction": "GeCl2 + H → GeCl + HCl", "what": "Abstraction in the gas: H takes Cl from Ge.", "about": "One reaction of two uncharged molecules in the gas. The first is a precursor for atomic layer or chemical vapour deposition, a fragment of one or the product of its earlier exchanges, and the other a co-reactant, etchant, by-product or radical that it may meet. Such reactions run where doses overlap, and are only analogues of those on a surface. The reaction was listed by rule, so the same pair may react faster in another way, and its molecules may never have been made. Each is taken as a monomer, though some, such as BH3 and many of Al's, dimerise. Formulas show which atoms are joined, and no multiple bonds.", "method": {"program": "PySCF 2.15.1, in Gaussian basis sets with density fitting. Elements beyond Kr have scalar-relativistic core potentials, and lighter ones no relativity.", "search": "The learned potential OrbMol-v2 searched each molecule's shapes, conformers and spins. It sought the path from random guesses with the bonds half made, and by drawing the free molecules together, and followed each saddle down on both sides. Isomers of one complex are taken to interconvert freely.", "structures": "The lowest few forms of each molecule and the lowest path's saddles were relaxed in ωB97X-D3(BJ), in def2-TZVP with def2-SVP on C and H. So were that path's intermediates, and the reactants' complex and the deepest one where the potential binds them by over 34 kJ/mol, in one whole spin. That functional also gave the harmonic vibrations (by finite differences), the dipoles, the Mayer bond orders and the Hirshfeld charges, whose free atoms are spherical, spin-restricted Hartree–Fock ones.", "energies": "Single points on those structures in def2-TZVPD, with no counterpoise correction. ωB97M-V is the main method, and each molecule has the spin that is lowest in it. Open shells are unrestricted, and so is a singlet saddle, pair's complex or molecule with a partly filled d shell, where ωB97X-D3(BJ) finds that lower. Those states were tested for stability only in that functional, from which the others start. The d⁰ molecules of Cr, Ru and Os were tested too, unless a doubt says otherwise, but are taken as open shells only where all four functionals prefer that by 8 kJ/mol or more, since exact exchange favours it. Other singlet molecules are restricted and untested. r²SCAN has no exact exchange, and usually puts barriers too low. Spin–orbit coupling is left out, but for the levels of free O, OH and halogen atoms, which are from separate first-order PBE0 runs in our DFT code.", "CCSD(T)": "On restricted Hartree–Fock orbitals with a frozen core, in def2-TZVPP, plus MP2's change on going to def2-QZVPP. It isn't extrapolated to a complete basis. Transition metals' outer s and p shells, and the d shells of Ga to Br and In to I, are correlated in these valence bases with no counterpoise correction, which overbinds their saddles and complexes (by up to 26 kJ/mol, or 39%, in a few tests in MP2).", "thermal_terms": "Ideal gases at 1 bar, of rigid rotors with unscaled harmonic vibrations, each in one conformer. The entropy of modes under about 100 cm⁻¹ is damped by Grimme's formula. All the methods share these terms.", "rates": "Transition-state theory from the free reactants over each saddle, with Eckart's tunnelling. That is in series with their meeting, as hard spheres 5 Å across, and with the products' parting, by detailed balance with such a meeting (or for a single product, with its falling apart at kT/h). They're forward rates, in the limit of high pressure, with any complex in a steady state. An error of 10 kJ/mol changes one eightfold at 300 °C. The shared entropies' error can be tenfold too, and isn't in the spread."}, "known_errors": ["Against measurements on small molecules, ωB97M-V missed three of our five marks. Its reaction enthalpies are off by 7 kJ/mol on average (8%) in 27 cases with no transition metal, which passed, and by 20 (24%) in 14 with one, which missed. Its 16 rates of abstraction are off threefold on average, which passed. Its 12 other rates are off twentyfold, and their changes between like cases by 106%, which missed. The worst are its only two of transition metals: Ti(NMe2)4 with NH3 is ten million times too slow, for no known reason, and Fe(CO)4 with H2, which changes spin, 20,000 times too fast. Its 20 activation energies are off by 7 kJ/mol (42%), which missed. In that order CCSD(T), which lacks that Ti case, is off by 6%, 16%, elevenfold, eightfold and 21%. Four more cases have no calculated rate. Nearly all the rates are of silanes and germanes, and none is of Mo, W, Ru, Rh or Ir, nor of an exchange between centres, a silylation, an addition to an oxo or a transfer of O.", "In 47 random cases with a rate, most of them small, a separate search from other random starts gave one over ten times higher in 1 (2%), by 300,000 times, and over ten times lower in 2.", "DFT refines only the potential's lowest saddle for a stage, unless that fails. "], "molecules": {"GeCl2": {"spin": "singlet", "reacting_bonds": ["Ge–Cl 2.17 Å, order 1.10"], "charges_e": ["Ge +0.37"], "dipole_D": 2.05, "symmetry_number": 2}, "H": {"spin": "doublet", "dipole_D": 0.0, "symmetry_number": 1}, "GeCl": {"spin": "doublet", "dipole_D": 1.72, "symmetry_number": 1}, "HCl": {"spin": "singlet", "reacting_bonds": ["H–Cl 1.28 Å, order 0.99"], "dipole_D": 1.26, "symmetry_number": 1}}, "reaction_enthalpy_at_298_K_kJ_mol": {"ωB97M-V": -25.6, "PW6B95-D3(BJ)": -18.8, "PBE0-D3(BJ)": -17.2, "r²SCAN-D4": -17.3, "CCSD(T)": -29.6, "range": "12.4 kJ/mol, 57% of their mean size", "signs": "agree"}, "of_which_zero_point_kJ_mol": 14.5, "reaction_entropy_at_298_K_J_mol_K": 22.8, "ωB97M-V_reaction_free_energy_at_1_bar_kJ_mol": {"100 °C": -34.0, "200 °C": -36.0, "300 °C": -37.8, "400 °C": -39.3}, "paths": [{"whole_spin": "doublet", "tries": 264, "path": "The lowest found. A lower one may exist.", "stages": [{"saddle_between": "the reactants' complex and the products' complex, by descents in DFT", "imaginary_mode_cm-1": "640i", "enthalpy_over_the_free_reactants_at_298_K_kJ_mol": {"ωB97M-V": -9.3, "PW6B95-D3(BJ)": -17.9, "PBE0-D3(BJ)": -22.7, "r²SCAN-D4": -34.0, "CCSD(T)": -8.8, "range": "25.2 kJ/mol, 136% of their mean size", "signs": "agree"}, "of_which_zero_point_kJ_mol": 9.7, "entropy_at_298_K_J_mol_K": -89.3, "parting": ["Ge–Cl 2.50 Å, order 0.59"], "forming": ["H–Cl 1.60 Å, order 0.46"], "other_bonds_between_the_two": ["Ge–H 1.81 Å, order 0.49"], "charge_on_the_first_reactants_atoms_e": -0.05, "spin_on_them": 0.83, "structure_Å": "Cl 0.00 0.00 0.00; Ge 2.46 -0.27 0.34; Cl 3.07 1.07 -1.26; H 1.07 0.69 0.97"}], "lowest_complexes_found": [{"what": "the reactants' complex", "enthalpy_over_the_free_reactants_at_298_K_kJ_mol": {"ωB97M-V": -138.7, "PW6B95-D3(BJ)": -136.0, "PBE0-D3(BJ)": -144.5, "r²SCAN-D4": -154.6, "range": "18.6 kJ/mol, 13% of their mean size", "signs": "agree"}, "entropy_at_298_K_J_mol_K": -99.6, "parting": ["Ge–Cl 2.14 Å, order 1.08"], "forming": ["H–Cl 3.00 Å, order 0.02"], "other_bonds_between_the_two": ["Ge–H 1.55 Å, order 0.90"], "charge_on_the_first_reactants_atoms_e": 0.03, "spin_on_them": 0.89}]}], "rates": {"°C": [100, 200, 300, 400], "log10_rate_constant_cm3_per_molecule_and_s": {"ωB97M-V": [-9.8, -9.9, -10.0, -10.0], "PW6B95-D3(BJ)": [-8.9, -9.1, -9.3, -9.4], "PBE0-D3(BJ)": [-8.7, -8.8, -9.0, -9.1], "r²SCAN-D4": [-8.7, -8.6, -8.6, -8.7], "CCSD(T)": [-9.9, -10.0, -10.0, -10.1], "range": [1.2, 1.4, 1.4, 1.4]}, "ωB97M-V_log10_chance_per_collision": [-1.2, -1.3, -1.4, -1.5], "ωB97M-V_limited_at_300_°C_by": "a saddle", "ωB97M-V_tunnelling_factor_at_the_highest_saddle": [1.0, 1.0, 1.0, 1.0]}, "doubts": ["Some of these results are doubtful; see the notes after them."], "notes_on_the_results": {"doubts": ["Its highest saddle lies below the free reactants in electronic energy, where transition-state theory overstates the rate. No barrier was sought on the way into the complex before it.", "At 100 °C and 1 bar a complex's free energy in ωB97M-V is 67 kJ/mol under both the free reactants' and the products'. So once collisions have cooled it the pair can be held there, and the products may come far more slowly than this rate, which counts only free reactants."]}, "run_times": ["search over shapes, conformers and spins, with the learned potential OrbMol-v2, 3 runs (2 to 3 atoms): 10 to 24 s each on 4 vCPUs (AMD EPYC).", "ωB97X-D3(BJ) relaxations and vibrations, and single points in four functionals, in PySCF, 4 runs (1 to 3 atoms): 3 to 84 s each on 4 vCPUs (AMD EPYC, Intel Xeon).", "search for a reaction's path, with the learned potential OrbMol-v2, 2 runs (4 atoms): 42 to 63 s each on 16 vCPUs (Intel Xeon).", "ωB97X-D3(BJ) saddle search and vibrations, and single points in four functionals, in PySCF (4 atoms): 507 s on 4 vCPUs (AMD EPYC).", "ωB97X-D3(BJ) relaxation of a complex, its vibrations, and single points in four functionals, in PySCF (4 atoms): 165 s on 4 vCPUs (AMD EPYC).", "CCSD(T) in a triple-zeta basis, and MP2 in that and a quadruple-zeta one, in PySCF (4 atoms): 239 s on 8 vCPUs (AMD EPYC).", "CCSD(T) in a triple-zeta basis, and MP2 in that and a quadruple-zeta one, in PySCF, 4 runs (1 to 3 atoms): 2 to 60 s each on 4 vCPUs (AMD EPYC, Intel Xeon)."]}